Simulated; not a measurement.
{"capacitor": "A film of polar (Pca2₁) HfO₂ (001), 8 cation planes thick, at the polar bulk's lattice, between W(110) electrodes, polarised upwards, with one O moved from the film's outermost layer into the electrode at the bottom face", "model": "It's a periodic stack at 0 K, which starts as one domain with abrupt, coherent interfaces, though the search may move their outermost anions. One slab of the electrode joins the film's top to the next image's bottom, which shorts the capacitor. The cell's area is 78.5 Å², each plane has 6 of the film's cations, and the electrodes are strained onto it. Unless a change is named, the film starts stoichiometric, with each face ending in half of a plane of O, one for each outermost cation. Polarisation is counted from the cubic fluorite's, with every O kept between its two planes of cations.", "method": "Plane-wave PAW DFT in VASP 6.6.1 at 520 eV, with 2 irreducible k-points, Gaussian smearing of 0.15 eV and no spin. For each face the learned potential PET-MAD proposed structures, from a basin-hopping search of the registry and the outermost atoms' places, at one orientation of the electrode. Where it found several low ones, they were ranked by three DFT steps each, in a film of 6 cation planes whose middle was held as in the bulk. The whole stack's atoms and its third cell vector were then relaxed in r²SCAN+rVV10, with PET-MAD proposing the steps. Every other method is a single point on that structure. In that relaxed stack PET-MAD tried 18 anions to take and 24 places for the atom. After three DFT steps its best starts had 0.00 eV, 0.00 eV and -0.27 eV (where the defect left its sort of site) over the one that was relaxed in r²SCAN+rVV10, as a neutral cell. The defect repeats every 79 Å² (1.3×10¹⁴ cm⁻²), with its nearest image 5.2 Å away. A defect can trade electrons with the electrodes, and a charged one is then a sheet of charge, which can cost more than a dilute one would. No atom enters or leaves the cell. Where atoms took each other's sites, the defect is given where it ended. The emptied site is carried with the cation planes beside it. The bands' shifts are those of the electrostatic potential at the cations. A barrier is the distance from the Fermi level to the film's band edge, extrapolated to its outermost cations along the straight line of the electrostatic potential at its middle's atoms, whose slope is the field. In a polar (001) fluorite that line is fitted with a tail from each face, which falls to 31% a plane, so its field is the one that the middle would have without the faces' distortions. r²SCAN+rVV10's edges are those of a crystal that repeats the film's middle, on a Γ-centred mesh and without spin–orbit coupling. A layer's offset is null where it lacks a fifth or more of the bulk's anions. The outermost layer has the O on both sides of the outermost cations.", "known_errors": "Against measurements of which electrode takes more oxygen from Hf₀.₅Zr₀.₅O₂, three of four pairs are in the right order, which just misses our mark. TiN rightly comes before RuO₂, Mo and Pt, but W wrongly comes after Pt, by 0.3 eV (9%). Faces of nearly the same energy can have very different barriers, and the search can miss a lower one. Between HfO₂, Hf₀.₅Zr₀.₅O₂ and ZrO₂ on one electrode, beyond the usual shift between those films, 30% of the barriers differed by over 0.25 eV (14% of their mean), and the worst by 2.5 eV, which can reverse the change on switching. So such a difference may come from the face that was found, and not from the film or electrode.", "numerical_checks": "The relaxation took 5 DFT points, and left a largest force of 0.027 eV/Å. A single point with spin ended with no moment over 0.05 µB.", "the_film's_bulk": {"lattice": "stress-free", "atoms_in_its_cell": 12, "that_cell's_r²SCAN+rVV10_edges_A": [5.221, 5.012, 5.035], "angles_deg": [90.0, 90.0, 90.0], "gaps_eV": {"r²SCAN+rVV10": 4.95, "PBEsol": 4.36, "LDA": 4.28, "RPBE": 4.54, "TASK": 5.82, "HSE06": 6.12}, "the_polar_phase's_r²SCAN+rVV10_polarisation_across_the_film_uC_per_cm2": 54.8, "its_PBEsol_optical_permittivity": 5.0}, "the_electrodes": {"crystal": "bcc W", "face": "W(110)", "r²SCAN+rVV10_bulk_a_b_c_A": [3.153, 3.153, 3.153], "principal_strains_to_fit_the_film_percent": [1.7, -0.1], "atomic_planes": 5, "atoms_in_its_first_plane": {"W": 11}}, "energy_to_make_it_eV": {"r²SCAN+rVV10": 3.5, "PBEsol": 3.21, "LDA": 3.04, "RPBE": 3.54, "the_methods_agree_in_sign": "yes", "PBEsol_on_a_finer_k-mesh": 3.27}, "without_the_defect": {"outcome": "It stays polar, with 107% of the bulk's polarisation across its middle.", "r²SCAN+rVV10_barriers_at_the_bottom_and_top_eV": {"for_electrons": [1.88, 2.36], "for_holes": [3.11, 2.63]}, "r²SCAN+rVV10_upward_field_MV_per_cm": 2.8}, "r²SCAN+rVV10_surroundings": {"the_emptied_site": {"height_above_the_bottom_cation_plane_A": -1.34, "its_nearest_atoms_before_A": "W 2.12; Hf 2.18; W 2.20; Hf 2.38; W 2.39; O 2.57; O 2.73", "and_after_A": "W 1.82; W 2.14; Hf 2.16; W 2.36; Hf 2.39; O 2.46; O 2.84; O 2.87"}, "the_moved_or_added_atom": {"height_above_the_bottom_cation_plane_A": -3.34, "its_nearest_atoms_A": "W 2.02; W 2.05; W 2.05; W 2.15; W 2.49; O 2.54; W 2.72", "Bader_charge_e": -1.18, "depth_past_the_electrode's_first_plane_of_metal_A": 0.65}, "electrons_that_the_electrode's_own_atoms_gain_at_the_bottom_and_top_by_Bader": [-0.35, -0.04], "cation_planes_from_the_bottom": {"height_A": [0.0, 2.51, 5.03, 7.55, 10.06, 12.56, 15.06, 17.54], "cations'_offset_above_their_layer's_anions_A": [null, 0.32, 0.31, 0.31, 0.32, 0.32, 0.32, null], "that_offset_in_the_bulk_A": [0.29, 0.29, 0.29, 0.29, 0.29, 0.29, 0.29, 0.29], "states_at_the_Fermi_level_per_eV_and_cation": [0.11, 0.0055, 0.00025, 2.4e-05, 5.6e-05, 0.00062, 0.0085, 0.24], "cations'_mean_Bader_charge_e": [2.38, 2.65, 2.65, 2.65, 2.65, 2.66, 2.65, 2.28], "that_offset_without_the_defect_A": [null, 0.29, 0.3, 0.3, 0.31, 0.31, 0.31, null], "the_defect's_shift_of_the_bands_against_the_Fermi_level_eV": [0.05, -0.22, -0.19, -0.14, -0.1, -0.07, -0.04, 0.01]}}, "r²SCAN+rVV10_structure": {"formula": "O96Hf48W55", "cell_A": [[5.221, 0.0, 0.0], [0.0, 15.035, 0.0], [-1.446, 4.061, 31.686]], "only_these_atoms_are_printed": "those within 4.5 Å of the defect", "the_emptied_site_x_y_z_A": [4.08, 3.61, -1.34], "atoms_x_y_z_A": "W 4.94 4.96 -7.19; W 2.57 3.59 -7.17; W 0.18 2.21 -7.15; W 1.13 4.34 -5.06; W 3.48 5.63 -4.96; W 1.62 1.50 -4.95; W 3.93 2.86 -4.95; W 4.46 0.17 -4.94; W 0.64 7.01 -4.91; O 0.87 3.25 -3.34; W 0.71 14.53 -2.87; W 2.20 6.24 -2.84; W 4.90 4.95 -2.78; W 4.45 7.56 -2.65; W 3.16 0.75 -2.62; W 2.78 3.40 -2.60; W 0.20 1.82 -2.09; O 1.39 4.88 -1.47; Hf 4.88 14.79 -0.07; O 0.61 1.62 -0.01; Hf 5.04 4.99 0.03; Hf 2.50 2.47 0.04; O 3.32 5.95 0.67; O 3.35 0.89 0.85; O 0.80 6.51 0.86; O 3.98 3.56 1.12; O 1.33 3.84 1.14; Hf 2.65 4.99 2.43; Hf 0.02 2.63 2.52"}, "run_times": ["r²SCAN+rVV10 relaxation of the film's bulk crystal in VASP (12 atoms): 678 s on 32 vCPUs (AMD EPYC).", "r²SCAN+rVV10, PBEsol, LDA, RPBE, TASK band edges of the film's bulk crystal in VASP (12 atoms): 100 s on 32 vCPUs (AMD EPYC).", "HSE06 band edges of the film's bulk crystal in VASP (12 atoms): 1,671 s on 32 vCPUs (AMD EPYC).", "r²SCAN+rVV10 Berry phases and PBEsol optical permittivity of the film's bulk crystal in VASP (12 atoms): 1,045 s on 32 vCPUs (AMD EPYC).", "r²SCAN+rVV10 relaxation of an electrode's bulk crystal in VASP (2 atoms): 181 s on 16 vCPUs (AMD EPYC).", "search for an interface's structure with the learned potential PET-MAD, 2 runs (127 atoms): 709 to 821 s each on 32 vCPUs (AMD EPYC).", "first relaxation of a capacitor with the learned potential PET-MAD, 8 runs (163 to 199 atoms): 16 to 66 s each on 8 vCPUs (AMD EPYC, Intel Xeon).", "r²SCAN+rVV10 relaxation of a capacitor in VASP, with steps from PET-MAD, 12 runs (163 to 199 atoms): 1,490 to 6,269 s each on 32 vCPUs (AMD EPYC, Intel Xeon).", "search for a defect's site with the learned potential PET-MAD (199 atoms): 395 s on 32 vCPUs (AMD EPYC).", "r²SCAN+rVV10 single point of a capacitor in VASP, with Bader charges by critic2, 2 runs (199 atoms): 1,097 to 1,448 s each on 32 vCPUs (AMD EPYC, Intel Xeon).", "PBEsol, LDA, RPBE single points of a capacitor in VASP, 2 runs (199 atoms): 1,199 to 1,955 s each on 32 vCPUs (AMD EPYC, Intel Xeon).", "PBEsol single point of a capacitor in VASP, 2 runs (199 atoms): 1,542 to 1,862 s each on 32 vCPUs (AMD EPYC).", "r²SCAN+rVV10 single point of a capacitor with spin in VASP, 2 runs (199 atoms): 2,326 to 3,774 s each on 32 vCPUs (AMD EPYC).", "TASK single point of a capacitor in VASP (199 atoms): 1,234 s on 32 vCPUs (AMD EPYC).", "r²SCAN+rVV10 band edges and Berry phase of a crystal that repeats the film's middle in VASP (12 atoms): 71 s on 32 vCPUs (Intel Xeon)."]}